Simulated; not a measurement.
{"formula": "LaCu9Sn4", "space_group": "I4/mcm", "property": "orbital make-up of the electronic states", "method": {"name": "r²SCAN, with Löwdin's projections of the states", "program": "our DFT code", "known_error": "In our tests on 61 crystals, our DFT code and VASP agreed within 0.05 eV on a centre and 1 point on a share nine times in ten, but another choice of orbitals often changes a share by 10 to 60% of itself, and typically moves a centre by 0.1 eV, or by 0.3 for an early metal's d and 0.7 for a metal's p."}, "notes": ["Our DFT code projects the states on free atoms' orbitals, made orthogonal by Löwdin's method, and our own script averages over energy, so counts and shares are approximate.", "A shell's centre is the mean energy of the middle 80% of its filled states, over all its element's atoms, and its marks are the means around their 10% and 90% points. Its count includes its share of the bonds, so a formally empty shell has one too.", "Energies are from the Fermi level, and states are counted down to −12 eV, or −17 for La 5d, Sn 5s and Sn 5p. A shell may have gaps between its marks, so its centre is a mean and needn't be a level. Weight in a distant band can pull a mark far out, and the centre too.", "Densities of states are of both spins, and are converged to about 5%, except beside narrow peaks and in dips. Those at the Fermi level are averaged over about 0.1 eV, so beside a steep edge they take in its tail.", "The rest of the states lies in shells that aren't named, such as most elements' outer s, or in no orbital, as between the atoms. Most metals' empty p shells aren't projected on, so their neighbours' counts and shares take in part of that weight.", "The d shell of La is wide enough to take in part of the neighbours' states, so its weight in the filled states and at the Fermi level can be too high.", "The f shell of La is empty in the free atom, so its count is mixed in from other states, and its weight in the filled states and at the Fermi level depends much on the projection.", "These states are calculated without spin–orbit coupling, which would split Sn 5p."], "caution": "The crystal's structure or ground state is in some doubt; see the notes after the results.", "structure": {"cell": {"a": 8.59, "c": 12.358}, "sites": [["La", "4a", 0, 0, 0.25], ["Cu", "4d", 0, 0.5, 0], ["Cu", "16k", 0.0545, 0.2008, 0], ["Cu", "16l", 0.1083, 0.6083, 0.3267], ["Sn", "16l", 0.1848, 0.6848, 0.1265]], "relaxed_in": "r²SCAN", "starting_structure": "a guess, made by putting other elements into another crystal's structure, and relaxing or resizing it with learned potentials"}, "values": {"filled_shells": {"La 5d": {"electrons_per_atom": 2.3, "centre_eV": -2.59, "lower_mark_eV": -7.3, "upper_mark_eV": -0.5}, "La 4f": {"electrons_per_atom": 0.2, "centre_eV": -1.87, "lower_mark_eV": -5.0, "upper_mark_eV": -0.3}, "Cu 3d": {"electrons_per_atom": 9.8, "centre_eV": -3.49, "lower_mark_eV": -4.7, "upper_mark_eV": -2.4}, "Sn 5s": {"electrons_per_atom": 1.4, "centre_eV": -8.3, "lower_mark_eV": -10.7, "upper_mark_eV": -2.7}, "Sn 5p": {"electrons_per_atom": 3.2, "centre_eV": -3.84, "lower_mark_eV": -7.2, "upper_mark_eV": -1.0}}, "states_at_the_fermi_level_per_eV_per_atom": 0.23, "mean_states_per_eV_per_atom_in_ranges_from_the_fermi_level": {"−1.5 to 0 eV": 0.34, "−0.3 to 0 eV": 0.16, "0 to 0.3 eV": 0.22, "0 to 1.5 eV": 0.35}, "shares_at_the_fermi_level_percent": {"Sn 5p": 34, "La 5d": 20, "Cu 3d": 19, "Sn 5s": 6, "La 4f": 3, "the rest": 19}, "states_at_the_fermi_level_per_eV_per_atom_of_its_element": {"La 5d": 0.62, "La 4f": 0.095, "Cu 3d": 0.066, "Sn 5s": 0.049, "Sn 5p": 0.27}}, "ground_state": {"method": "r²SCAN", "program": "our DFT code", "energy_above_hull_meV_per_atom": 0, "magnetic_order": "none"}, "notes_on_the_results": {"notes": ["Within 1.5 eV of the Fermi level the density of states, per eV and atom and averaged over about 0.1 eV, is highest (1.01) at the upper end of that range. Within 1.5 eV of the Fermi level it is lowest (0.15) at −0.20 eV.", "The remaining notes are on the crystal's structure and ground state.", "Learned potentials relaxed some other structures of this formula and put them higher, and DFT didn't calculate them, so one may still be lower."]}, "run_times": {"this_property": ["Our DFT code, r²SCAN single point with density of states (28 atoms, 6×6×6 k-mesh, 11×11×11 k-mesh for the density of states): 3.7 min on 16 vCPUs (Intel Xeon)."]}}